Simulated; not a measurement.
{"formula": "CdSb2H4F16", "space_group": "P-1", "property": "effective masses", "method": {"name": "r²SCAN+rVV10 without spin–orbit coupling or phonons, as the bare bands' conductivity masses, averaged over each edge's carriers at 300 K", "program": "The DFT code and BoltzTraP2 26.3.1", "known_error": "We have no test on bands as narrow as its holes', whose masses depend strongly on the functional, and whose real carriers often hop as small polarons, while in our tests the electrons' masses of 12 semiconductors were 8% off HSE06's."}, "notes": ["A carrier's mass is the harmonic mean over directions.", "The distance to the next band is the least at one k-point, among the states within 0.1 eV of the edge.", "Coordinates of k are in the reciprocal axes of the conventional cell.", "The remaining notes are on the crystal's structure and ground state.", "The gap of a halide in r²SCAN+rVV10 is typically 25 to 35% too narrow, by our tests."], "structure": {"cell": {"a": 5.136, "b": 5.839, "c": 9.283, "alpha": 96.21, "beta": 93.19, "gamma": 91.55}, "sites": [["Cd", "1a", 0, 0, 0], ["Sb", "2i", 0.4499, 0.6887, 0.7345], ["H", "2i", 0.0359, 0.7656, 0.4676], ["H", "2i", 0.0974, 0.7827, 0.2501], ["F", "2i", 0.0481, 0.1894, 0.6189], ["F", "2i", 0.1701, 0.7767, 0.1546], ["F", "2i", 0.1317, 0.6798, 0.617], ["F", "2i", 0.2413, 0.2785, 0.1351], ["F", "2i", 0.2874, 0.5146, 0.8639], ["F", "2i", 0.3254, 0.957, 0.8502], ["F", "2i", 0.3934, 0.1105, 0.3801], ["F", "2i", 0.4187, 0.5717, 0.3681]], "relaxed_in": "r²SCAN+rVV10", "starting_structure": "a guess, made by putting other elements into another crystal's structure, and relaxing or resizing it with learned potentials"}, "values": {"electron_mass_mₑ": 0.78, "electron_masses_by_direction_mₑ": {"at 5° from the normal to the bc plane": 0.73, "at 5° from [011]": 0.76, "at 23° from [01−1]": 0.85}, "electron_density_of_states_mass_mₑ": 0.76, "effective_density_of_conduction_states_at_300_K_per_cm3": 1.7e+19, "conduction_bottom_at": "Γ", "distance_to_the_next_conduction_band_eV": 1.1, "hole_mass_mₑ": 8.3, "hole_masses_by_direction_mₑ": {"at 22° from [1−10]": 4.6, "at 18° from the normal to the ab plane": 9.2, "at 21° from [110]": 29}, "hole_density_of_states_mass_mₑ": 9.1, "effective_density_of_valence_states_at_300_K_per_cm3": 6.9e+20, "valence_top_at": "zone-boundary point k = (0, 0, 0.5)", "distance_to_the_next_valence_band_eV": 0.0}, "ground_state": {"method": "r²SCAN+rVV10", "program": "dft", "energy_above_hull_meV_per_atom": 0, "magnetic_order": "none"}, "run_times": {"this_property": ["r²SCAN+rVV10 single point with band energies, 5 runs (23 atoms, 36 k-points): from 11 s (bands at 99 k-points) to 22 s (bands at 250 k-points) on 16 vCPUs, summing to 77 s.", "BoltzTraP2, band interpolation and Boltzmann transport (23 atoms, 9 bands, 611 irreducible k-points): 13 s on 4 vCPUs (AMD EPYC).", "Together these used 21 vCPU-minutes."]}}